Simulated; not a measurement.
{"subject": "a clean grain boundary", "material": "CoSi2 (fluorite)", "boundary": "Σ9 (111)/(-1-15)[1-10] asymmetric tilt boundary", "method": "Plane-wave PAW DFT in our DFT code, at 0 K, without vibrations or spin–orbit coupling. The cell is a periodic bicrystal of 72 atoms, with two equivalent boundaries about 13 Å apart. r²SCAN relaxed its atoms (to 0.01 eV/Å, from a shaken start in place of the program's test for saddles) and its third vector, with the other two held at r²SCAN's bulk lattice. The boundary's energy is the bicrystal's excess over the perfect crystal, on the same k-points in the plane. The work of separation is the energy to part one boundary into two faces in the same repeat, so it has no plastic work and no larger reconstruction. The faces are as the cut leaves them, and may keep part of the boundary. r²SCAN relaxed the faces on a coarser mesh, and their energy is on the bicrystal's. The values in PBEsol and RPBE are single points on r²SCAN's structures, scaled evenly to each method's own bulk volume. The bicrystal's mesh has 96 k-points, a Gaussian smearing of 0.15 eV is extrapolated to none, and the smooth cutoff's middle is 510 eV in r²SCAN, 450 eV in PBEsol and 450 eV in RPBE. The search for lower electronic states was on for these energies.", "search": "Potentials only proposed the structures. 436 trials, many with annealing, varied the grains' slide and the boundary's number of atoms, in repeats of up to 2 coincidence cells, at the crystal's own composition. Most ran on the learned potential NEP89, and the learned potential PET-MAD ranked the best. The first two searches, which were independent, ended on the same energy. r²SCAN relaxed 4 candidates, and this is the lowest that ended soundly, or the simplest within 0.003 J/m² plus 0.7% of it. The cut is the weakest that the potential found among 73 flat and wavy ones.", "lab_check": "Our energies of conducting compounds' boundaries have no lab check, as we found no usable measurement.", "our_tests": "These are of samples from all our crystals. Of 62 boundaries searched again, about three times as long and from other seeds, 4 fell by 3 to 5% in energy and no other by over 1%. In 30, grains 1.7 times as thick changed the energy by 1.3% on average (at most 6.5%), and the excess volume by 0.03 Å (10% of its mean). Relaxing 13 again, with no symmetry and the program's own tolerances and test for saddles, left 12 within 0.5%, while one grain of the other transformed. On six, VASP's r²SCAN was within 3% of our DFT code's in the work of separation, and in the energy within 4%, or 0.003 J/m² for a twin of 0.02.", "doubts": ["Its work of separation is an upper bound, as a larger repeat or a further search may find a weaker cut.", "Some of these results are doubtful; see the notes after them."], "geometry": {"disorientation_deg": 38.9, "lower_grain's_directions": {"x": "[1-10]", "y": "[11-2]"}, "r²SCAN_lattice_constants_A": [5.316, 5.316, 5.316], "in_series": ["the misorientation of the (114) twin, on other planes through [1-10], at 35.3° (the plane's inclination to (114))"]}, "boundary_energy_J_m2": {"r²SCAN": 1.015, "PBEsol": 0.941, "RPBE": 0.826}, "work_of_separation_J_m2": {"r²SCAN": 3.08, "PBEsol": 3.25, "RPBE": 2.43}, "agreement": "The methods agree on the sign of the boundary's energy, and span 19% of r²SCAN's value. The methods agree on the sign of the work of separation, and span 27% of r²SCAN's value.", "r²SCAN_form": {"about": "A bond joins unlike atoms within 2.88 Å, so any between like atoms go uncounted. An atom is disturbed if its nearest shells, of twelve or more atoms, lie, as a root mean square, over a tenth of the shortest bond from their places in either grain. A hole's radius is the distance from its middle to the nearest nucleus. Counts are for one boundary.", "excess_volume_A3_per_A2": 0.25, "repeat_in_coincidence_cells": 1, "repeat's_area_A2": 36.7, "the_boundary's_plane_is": "no mirror or glide plane", "disturbed_atoms_per_nm2": 46.3, "net_bonds_missing_per_nm2": 5.4, "bonds_cut_in_separation_per_nm2": 16.3, "shortest_distances_A": {"bicrystal": {"Co–Co": 2.35, "Co–Si": 2.19, "Si–Si": 2.41}, "bulk": {"Co–Co": 3.76, "Co–Si": 2.3, "Si–Si": 2.66}}, "roomiest_hole's_radius_A": {"bicrystal": 2.36, "bulk": 2.3}}, "r²SCAN_sites": {"about": "The 12 most disturbed of the boundary's unlike sites, and then the bulk's.", "columns": ["element", "height_over_the_boundary_A", "in_each_repeat", "bonds", "shortest_bond_A", "mean_bond_A", "voronoi_volume_A3", "bader_charge_e"], "rows": [["Si", 0.43, 1, 3, 2.19, 2.19, 13.5, 0.58], ["Si", 0.7, 1, 3, 2.28, 2.4, 14.9, 0.26], ["Co", 0.58, 1, 7, 2.23, 2.41, 12.6, -0.72], ["Si", 1.49, 1, 3, 2.23, 2.23, 14.6, 0.61], ["Si", -0.89, 1, 5, 2.32, 2.4, 14.4, 0.38], ["Si", -0.72, 1, 5, 2.33, 2.48, 15.4, 0.36], ["Si", -1.08, 1, 3, 2.22, 2.26, 12.9, 0.38], ["Co", -1.74, 1, 7, 2.28, 2.3, 10.7, -0.95], ["Co", -1.6, 1, 8, 2.22, 2.34, 11.3, -0.97], ["Co", 1.52, 1, 8, 2.19, 2.33, 11.0, -1.1], ["Co", -1.75, 1, 8, 2.2, 2.31, 10.7, -1.07], ["Si", 1.86, 1, 4, 2.28, 2.31, 13.3, 0.6], ["Co", "bulk", null, 8, 2.3, 2.3, 10.6, -1.16], ["Si", "bulk", null, 4, 2.3, 2.3, 13.5, 0.58]]}, "r²SCAN_other_forms": [{"repeat_in_coincidence_cells": 2, "boundary_energy_J_m2": 1.25, "excess_volume_A3_per_A2": 0.05}, {"repeat_in_coincidence_cells": 1, "boundary_energy_J_m2": 1.312, "excess_volume_A3_per_A2": 0.22}], "r²SCAN_structure": {"about": "The relaxed bicrystal, in Cartesian Å. One boundary lies at z = 12.52, and the other at about 0.", "cell": [[3.759, 0.0, 0.0], [1.879, 9.765, 0.0], [0.0, 0.047, 25.043]], "atoms": ["Si 0.94 2.75 0.59", "Si 2.82 5.89 0.77", "Si 4.70 9.22 0.96", "Co 2.82 8.16 1.48", "Co 0.94 4.84 1.62", "Co 2.82 1.69 1.62", "Si 4.70 7.03 2.32", "Si 0.94 0.60 2.40", "Si 2.82 3.82 2.42", "Si 2.82 8.15 3.82", "Si 0.94 4.87 3.90", "Si 2.82 1.64 3.93", "Co 4.70 7.08 4.61", "Co 0.94 0.54 4.67", "Co 2.82 3.80 4.73", "Si 2.82 6.00 5.38", "Si 4.70 9.23 5.43", "Si 0.94 2.71 5.48", "Si 4.70 7.06 6.92", "Si 0.94 0.54 6.97", "Si 2.82 3.77 7.02", "Co 2.82 5.96 7.67", "Co 4.70 9.22 7.73", "Co 0.94 2.69 7.79", "Si 2.82 8.12 8.47", "Si 0.94 4.89 8.50", "Si 2.82 1.61 8.58", "Si 2.82 5.95 9.98", "Si 4.70 9.17 10.00", "Si 0.94 2.73 10.08", "Co 2.82 8.08 10.78", "Co 4.70 4.93 10.78", "Co 2.82 1.60 10.92", "Si 0.94 0.55 11.44", "Si 2.82 3.88 11.63", "Si 4.70 7.02 11.80", "Si 2.82 8.44 12.95", "Co 0.94 4.57 13.10", "Si 2.82 0.69 13.22", "Si 0.94 2.54 14.01", "Co 4.70 8.16 14.04", "Si 2.82 4.26 14.38", "Si 4.70 6.01 14.90", "Co 2.82 2.00 15.08", "Si 2.82 7.80 15.40", "Si 4.70 9.59 15.88", "Co 2.82 5.65 16.19", "Si 0.94 1.66 16.43", "Si 2.82 3.46 16.92", "Co 2.82 9.26 17.16", "Si 4.70 5.27 17.44", "Si 2.82 7.09 17.97", "Co 0.94 3.09 18.20", "Si 4.70 8.90 18.45", "Si 0.94 0.92 18.99", "Co 4.70 6.72 19.24", "Si 2.82 2.72 19.47", "Si 0.94 4.54 20.00", "Co 2.82 0.55 20.28", "Si 2.82 6.35 20.53", "Si 4.70 8.16 21.01", "Co 2.82 4.16 21.25", "Si 0.94 0.22 21.56", "Si 2.82 2.01 22.04", "Co 2.82 7.81 22.36", "Si 0.94 3.80 22.54", "Si 2.82 5.55 23.06", "Co 0.94 1.66 23.40", "Si 4.70 7.27 23.43", "Si 2.82 9.12 24.22", "Co 4.70 5.24 24.34", "Si 2.82 1.38 24.49"]}, "notes_on_the_results": {"doubts": ["So one of another composition may be lower.", "In r²SCAN the cleaved cell is spin-polarised."]}, "run_times": ["search for the boundary's low forms, on the learned potential NEP89 (in LAMMPS) and the learned potential PET-MAD, 2 runs: 388 to 658 s each on 16 vCPUs (AMD EPYC).", "r²SCAN relaxation of the bulk, in our DFT code (3 atoms): 19 s on 16 vCPUs (AMD EPYC).", "r²SCAN relaxation of one form of the boundary, with single points of it and of the perfect crystal, in our DFT code, 3 runs (72 to 93 atoms): 243 to 422 s each on 16 vCPUs (AMD EPYC).", "r²SCAN relaxation of one form of the boundary, with single points of it and of the perfect crystal, in our DFT code (150 atoms): 301 s on 32 vCPUs (AMD EPYC).", "r²SCAN single points of the bicrystal and the perfect crystal, in our DFT code, 2 runs (72 to 84 atoms): 827 to 1,614 s each on 16 vCPUs (AMD EPYC).", "search for the weakest cut, on the learned potential PET-MAD (72 atoms): 118 s on 16 vCPUs (AMD EPYC).", "r²SCAN relaxation and single point of the cleaved cell, in our DFT code (72 atoms): 1,495 s on 16 vCPUs (AMD EPYC).", "PBEsol relaxation of the bulk, in our DFT code (3 atoms): 15 s on 16 vCPUs (AMD EPYC).", "PBEsol single points of the bicrystal and the perfect crystal, in our DFT code (72 atoms): 308 s on 16 vCPUs (AMD EPYC).", "PBEsol single point of the cleaved cell, in our DFT code (72 atoms): 256 s on 16 vCPUs (AMD EPYC).", "RPBE relaxation of the bulk, in our DFT code (3 atoms): 15 s on 16 vCPUs (AMD EPYC).", "RPBE single points of the bicrystal and the perfect crystal, in our DFT code (72 atoms): 344 s on 16 vCPUs (AMD EPYC).", "RPBE single point of the cleaved cell, in our DFT code (72 atoms): 310 s on 16 vCPUs (AMD EPYC).", "r²SCAN single points of the bicrystal and the perfect crystal, in our DFT code (150 atoms): 1,075 s on 32 vCPUs (AMD EPYC)."]}